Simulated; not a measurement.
{"formula": "Hg2SeAt", "space_group": "C2", "property": "orbital make-up of the electronic states", "method": {"name": "r²SCAN+rVV10, with Löwdin's projections of the states", "program": "our DFT code", "known_error": "In our tests on 61 crystals, our DFT code and VASP agreed within 0.05 eV on a centre and 1 point on a share nine times in ten, but another choice of orbitals often changes a share by 10 to 60% of itself, and typically moves a centre by 0.1 eV, or by 0.3 for an early metal's d and 0.7 for a metal's p."}, "notes": ["Our DFT code projects the states on free atoms' orbitals, made orthogonal by Löwdin's method, and our own script averages over energy, so counts and shares are approximate.", "A shell's centre is the mean energy of the middle 80% of its filled states, over all its element's atoms, and its marks are the means around their 10% and 90% points. Its count includes its share of the bonds, so a formally empty shell has one too.", "Energies are from the valence-band top, and states are counted down to −17 eV. A shell may have gaps between its marks, so its centre is a mean and needn't be a level. Weight in a distant band can pull a mark far out, and the centre too.", "The shares of the highest filled and the lowest empty state are means over any states that are degenerate with them. Those within 0.3 eV can differ, since a flatter band nearby can outweigh that state.", "These states are calculated without spin–orbit coupling, which would split At 6p, Hg 5d and Se 4p, and could mix or swap the make-up of the band edges.", "The remaining notes are on the crystal's structure and ground state.", "Nearly all the compounds of At from which the hull is built are copies of like elements' compounds, so a missing competing phase is likelier than usual.", "Spin–orbit coupling, left out unless a result names it, is strong in At. In our r²SCAN tests it raised four astatides' formation energies by 0.2 eV per At atom, lowered KAtF₄'s by as much, and narrowed the astatides' gaps by up to 0.9 eV.", "The ground state's two gaps alone don't show whether spin–orbit coupling has inverted the bands.", "The gap in r²SCAN+rVV10 is typically 20 to 30% too narrow, by our tests.", "With spin–orbit coupling a gap in r²SCAN+rVV10 is usually too narrow, unless the bands are inverted, so it needn't be nearer the real one than the gap without."], "caution": "The crystal's structure or ground state is in some doubt; see the notes after the results.", "values": {"filled_shells": {"Hg 5d": {"electrons_per_atom": 9.9, "centre_eV": -6.53, "lower_mark_eV": -7.3, "upper_mark_eV": -5.6}, "Se 4p": {"electrons_per_atom": 4.8, "centre_eV": -2.68, "lower_mark_eV": -6.3, "upper_mark_eV": -0.8}, "At 6p": {"electrons_per_atom": 5.5, "centre_eV": -1.58, "lower_mark_eV": -4.1, "upper_mark_eV": -0.6}}, "shares_within_0.3_eV_of_the_valence_band_top_percent": {"At 6p": 38, "Se 4p": 26, "Hg 5d": 3, "the rest": 33}, "shares_within_0.3_eV_of_the_conduction_band_bottom_percent": {"Se 4p": 22, "At 6p": 6, "Hg 5d": 3, "the rest": 69}, "shares_of_the_highest_filled_state_percent": {"At 6p": 30, "Se 4p": 23, "Hg 5d": 2, "the rest": 45}, "shares_of_the_lowest_empty_state_percent": {"Se 4p": 21, "Hg 5d": 4, "At 6p": 1, "the rest": 74}}, "structure": {"cell": {"a": 11.252, "b": 8.537, "c": 7.104, "beta": 127.12}, "sites": [["Hg", "2a", 0, 0, 0], ["Hg", "2b", 0, 0.1937, 0.5], ["Hg", "4c", 0.1272, 0.5415, 0.033], ["Se", "4c", 0.1641, 0.1972, 0.94], ["At", "4c", 0.1764, 0.836, 0.4461]], "relaxed_in": "r²SCAN+rVV10", "starting_structure": "a guess, made by putting other elements into another crystal's structure, with its cell estimated from like compounds, by learned potentials and a fit to DFT's volumes"}, "ground_state": {"method": "r²SCAN+rVV10", "program": "our DFT code", "energy_above_hull_meV_per_atom": 30, "magnetic_order": "none"}, "notes_on_the_results": {"notes": ["The rest of the states lies in shells that aren't named, such as most elements' outer s, or in no orbital, as between the atoms. At the conduction-band bottom and highest filled state it is so large that the named shells are a poor description. Most metals' empty p shells aren't projected on, so their neighbours' counts and shares take in part of that weight.", "The remaining notes are on the crystal's structure and ground state.", "The crystal's relaxation moved far from the starting structure."]}, "run_times": {"this_property": ["Our DFT code, r²SCAN+rVV10 single point with density of states (8 atoms, 80 k-points, 810-point k-mesh for the density of states): 74 s on 16 vCPUs (Intel Xeon)."]}}